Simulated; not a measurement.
{"film": "amorphous In–Ga–Zn oxide (In:Ga:Zn = 1:3:6)", "defect": "one added O", "series": "Added O atoms in amorphous In–Ga–Zn oxide (In:Ga:Zn = 1:3:6), from site to site", "method": "Plane-wave PAW DFT in our DFT code, at the one k-point (¼, ¼, ¼) and at the film's own fixed lattice. r²SCAN found the structures, with the middle of a smooth cutoff at 330 eV in the searches and then at 540 eV. HSE06, DD-PBE0 and HISS are single points at those structures, at 510 eV. DD-PBE0 has 1/ε∞ = 0.288 of exact exchange, by the film's calculated ε∞, and HISS is a double range-separated hybrid. An even number of electrons was relaxed without spin, and then tested for a lower magnetic state in r²SCAN, but in the hybrids only at a peroxide's saddles with a narrow gap. \"HSE06, relaxed\" is no single point, but has each structure converged again in HSE06. At each charge DFT relaxed starting structures about the site. Where a first round of those gave a form of the wanted sort, with an even number of electrons, a learned potential proposed more. The lowest form of that sort was taken, which needn't be the lowest in the cell. Where hops were searched, it then settled, step by step, into any lower minimum that it reaches with its charge kept, either over less than 0.2 eV or, if that minimum is no hop away, by a way no higher than its lowest hop. The film wasn't annealed about it. At −2 the added O is an oxide ion like the rest, and is taken to be the one that is left over when all O are matched to the perfect film's sites by the least movement. At 0 two O are bonded, as a peroxide. The first starts lay within about 3.5 Å of the chosen O, and were followed wherever they relaxed to. The charge −1, which has one hole within 4.2 Å of the added O, was searched from their forms. A single hole counts as trapped if two atoms have at least 0.45 of its spin in r²SCAN, by Hirshfeld's moments. r²SCAN tends to spread a hole, and to distort the film too little about it. It may find none where a hybrid would, and the hybrids' single points may bind one too weakly. That, or a missed form, would make the correlation energy U too low. So a hole was also relaxed in HSE06 directly, with the metals pushed back from one O near the defect, and the spin set there. It began from r²SCAN's lowest minimum, or from the form with no hole, and r²SCAN's starts may include its result. In \"HSE06, relaxed\", levels and comparisons between sites take the lower of the two forms, unless that hole went over 4.2 Å away. Where it's over 0.1 eV the lower, those comparisons leave out the other methods' values that involve this charge, as a film's means always do. They leave out those values in every method where HSE06's hole didn't stay at the defect, and r²SCAN's lies over 0.2 eV above one that spread or went elsewhere. A hop moves the defect by over 1.5 Å, or changes which anions are bonded to each other. It keeps its charge all the way, and in r²SCAN has a barrier back of at least 0.15 eV. Ways on which the charge leaves for a band weren't aimed at, and don't count. An oxide ion often moves by pushing on the next, so any O within 3 Å of it may make that move. But where the spare's own place moves no more than 1.5 Å, it's called a rearrangement, and isn't ranked among the ion's hops. A peroxide's paths were searched without spin, so a lower one on which its two holes part would be missed. A hop's barrier is r²SCAN's highest saddle over the start, with no zero-point energy or correction for images. Where it has several, those within 0.1 eV of that one were tested too, and some lower ones, as where its prefactor is large. So was every saddle at which a peroxide's bond is over 1.6 Å long, or shared with a third O, as the hybrids raise those. Its rate adds the waiting time over any of them that lengthens the wait by a quarter or more in some method. An untested one may still be the slowest. A rate is along that one way, and counts no time in any minimum but the start. A hop's end may fall further. A single hop may be undone, so these aren't the activation energies of diffusion. Climbing-image nudged elastic bands (NEBs) ran towards the likeliest neighbouring minima. A saddle was sought at each hump, and any that converged was relaxed down both sides, until saddles, or NEBs with no hump, joined the two ends, or a few rounds had run. The lowest hops found are given, with each sort of end in turn. Rates are from harmonic transition-state theory with quantum modes and no thermal expansion, times Skodje and Truhlar's tunnelling factor for a parabolic barrier. A prefactor is one saddle's rate divided by exp(−barrier/kT), so it includes the zero-point energy, which the barrier leaves out. Every method's rate has r²SCAN's prefactor, in which any other mode within 15 cm⁻¹ of zero counts as 15. The modes are the whole cell's, at the lower cutoff. Structures and charges are r²SCAN's. A way that was still unjoined after a few rounds of NEBs was dropped, unless those put it under every joined hop, in which case more were run. In, Ga and Zn count as bonded to O, F or N within 2.65, 2.35 and 2.5 Å, and to Cl within 0.35 more. Two anions are bonded within 2.1 Å, or 2.3 with Cl. A metal's count of O leaves out an added O₂. Its bond to O is broken or made if it passes that length by 0.15 Å on both sides.", "film's_making": "The film is modelled by 8 cubic, periodic and stoichiometric cells of 154 atoms, with no surface and no hydrogen of their own. A learned potential cooled each from a melt, at 10 K/ps from 1,900 to 700 K, at no pressure. r²SCAN relaxed the cells to zero pressure, though a cube keeps a shear stress of about 1 GPa, and aged them: it put a vacancy (neutral, and +2) or a proton at each O, or a hydride beside each metal atom, relaxed, undid that and relaxed again, and kept any form that was over 0.04 eV lower with no O–O or metal–metal bond. A wider search can still find lower ones. A sputtered or ALD film isn't made so, and its structure may differ.", "known_errors": "At 14 sites of seven such defects in two compositions, r²SCAN's search was repeated with about twice the starts and paths. Two, of F and Cl in an O's place, found lower starts and hadn't ended. Of the others' 14 lowest barriers, eight stayed within 0.05 eV, and six fell, by 3 to 23%, so a lower hop is often missed. Converged again in cells four times as large, in r²SCAN at the lower cutoff, 13 barriers moved by 0.06 eV (root mean square; 4% of their mean), and one of them by about 20%. Another, which moves 26 atoms, didn't converge there. At the same structures, 94 r²SCAN barriers, none of them O₂'s, differed in VASP by 0.05 eV (root mean square; 4% of their mean), and the oxide ion's by 9%. Against the RPA at the same structures, 131 barriers of F, Cl, N₂ and the oxide ion differed by 8% in r²SCAN, 4% in HSE06, 5% in DD-PBE0 and 14% in HISS (root mean squares, over their mean of 1.3 eV). But 31 of a peroxide were on average 5% under the RPA's in r²SCAN, and 28% over it in HSE06, 33% in DD-PBE0 and 55% in HISS. These defects' prefactors weren't tested, and nor was the harmonic approximation.", "lab_check": "We know of no measured barrier or rate that is surely this defect's, so these values are unchecked.", "cell": {"atoms": "In7 Ga21 Zn42 O84", "side_Å": 12.43, "film's_density_g/cm³": 5.44}, "site": "cell 6, site 96, an O that was chosen at random, apart from its cell's others", "charges": [{"charge": "−2", "start": {"it_is": "an oxide ion", "its_anions": [{"atom": "O", "its_metals_(and_how_many_O_each_has)": "Zn at 2.00 Å (4 O), Ga at 2.01 Å (5 O), Zn at 2.04 Å (4 O), Zn at 2.14 Å (4 O)", "Bader_charge_e": -1.28}]}, "other_charges'_lowest_forms,_with_electrons_at_the_conduction_edge": {"0": {"away_Å": 4.3, "over_this_start,_with_that_move_but_no_barrier_eV": {"r²SCAN": 1.79, "HSE06": 2.12, "DD-PBE0": 2.98, "HISS": 2.81, "HSE06, relaxed": 2.16}}, "−1": {"away_Å": 0.1, "over_this_start,_with_that_move_but_no_barrier_eV": {"HSE06, relaxed": 1.8}}}, "search": "22 relaxations at neighbouring places, 24 NEBs and 25 saddles, some of which may be the same", "hops": [{"hop": "the spare oxide ion moves on", "the_spare's_place_moves,_whichever_O_takes_it,_by_Å": 1.75, "saddles_on_the_way": 2, "film's_change": {"furthest_move": "O by 1.75 Å", "move_over_0.5_Å": "4 O and 4 Zn", "bonds_broken": "7 Zn–O", "bonds_made": "1 Ga–O and 8 Zn–O"}, "saddle": {"its_unstable_mode_moves_most": "Zn", "moving_O's_metals": "Ga at 1.87 Å (5 O), Zn at 2.07 Å (4 O), Zn at 2.15 Å (5 O), Zn at 2.31 Å (5 O)", "atoms_within_3.5_Å_of_the_moving_O_xyz": "O 0.00 0.00 0.00; Ga 0.74 1.31 1.12; Zn -1.36 0.51 -1.47; Zn -0.89 -1.87 0.58; Zn 0.40 -1.65 -1.57; O -1.64 -1.39 -1.21; O 1.32 2.34 -0.44; O 0.11 0.51 2.83; O 0.43 -2.52 1.96; O 2.09 -2.42 -0.81; Zn -1.80 -0.01 2.77; O -0.36 1.23 -3.07; O 2.56 1.30 1.69; Zn 1.22 2.11 -2.39; O -2.77 1.17 1.63; O -0.05 3.09 1.54", "imaginary_wavenumber_cm⁻¹": 79}, "end": {"it_is": "an oxide ion", "its_anions": [{"atom": "O", "its_metals_(and_how_many_O_each_has)": "Ga at 1.83 Å (5 O), Zn at 1.96 Å (4 O), Zn at 1.98 Å (4 O)", "Bader_charge_e": -1.3}]}, "end_over_the_start_eV": {"r²SCAN": 0.39, "HSE06": 0.28, "DD-PBE0": 0.24, "HISS": 0.2, "HSE06, relaxed": 0.28}, "barrier_eV": {"r²SCAN": 0.56, "HSE06": 0.49, "DD-PBE0": 0.47, "HISS": 0.5, "HSE06, relaxed": 0.49}, "barrier's_range_across_methods": {"eV": 0.09, "percent_of_their_mean": 17}, "zero-point_change_eV": 0.01, "rates": {"100 °C": {"prefactor_THz": 0.81, "log10_of_the_rate_per_second": {"r²SCAN": 4.4, "HSE06": 5.3, "DD-PBE0": 5.6, "HISS": 5.1, "HSE06, relaxed": 5.2}, "range_in_decades": 1.2}, "250 °C": {"prefactor_THz": 0.86, "log10_of_the_rate_per_second": {"r²SCAN": 6.6, "HSE06": 7.2, "DD-PBE0": 7.4, "HISS": 7.1, "HSE06, relaxed": 7.2}, "range_in_decades": 0.8}, "400 °C": {"prefactor_THz": 0.88, "log10_of_the_rate_per_second": {"r²SCAN": 7.8, "HSE06": 8.3, "DD-PBE0": 8.4, "HISS": 8.2, "HSE06, relaxed": 8.2}, "range_in_decades": 0.6}}}, {"hop": "the spare oxide ion moves on", "the_spare's_place_moves,_whichever_O_takes_it,_by_Å": 2.6, "saddles_on_the_way": 2, "film's_change": {"furthest_move": "O by 2.60 Å", "move_over_0.5_Å": "4 O, 5 Zn, 2 Ga and 1 In", "bonds_broken": "1 In–O, 3 Ga–O and 4 Zn–O", "bonds_made": "1 In–O, 4 Ga–O and 4 Zn–O"}, "saddle": {"its_unstable_mode_moves_most": "Zn", "moving_O's_metals": "Ga at 1.80 Å (4 O), Zn at 1.93 Å (4 O), Zn at 2.00 Å (5 O)", "atoms_within_3.5_Å_of_the_moving_O_xyz": "O 0.00 0.00 0.00; Ga 0.98 -1.39 -0.58; Zn 0.06 1.71 0.89; Zn -1.63 -0.58 1.00; O -2.09 1.46 0.94; O -0.44 -1.99 1.92; O -0.22 -2.81 -0.77; Zn 1.53 -1.59 1.96; O -0.04 1.36 -2.73; O 1.61 -1.18 -2.32; O 1.89 2.41 0.43; O 2.70 -1.70 0.25; O 1.83 0.13 2.85; Ga -1.68 0.59 -2.91; O -3.25 -1.21 -0.10", "imaginary_wavenumber_cm⁻¹": 66}, "end": {"it_is": "an oxide ion", "its_anions": [{"atom": "O", "its_metals_(and_how_many_O_each_has)": "Ga at 1.98 Å (5 O), Zn at 2.01 Å (4 O), Zn at 2.02 Å (4 O), Zn at 2.07 Å (5 O)", "Bader_charge_e": -1.28}]}, "end_over_the_start_eV": {"r²SCAN": -0.16, "HSE06": -0.2, "DD-PBE0": -0.21, "HISS": -0.21, "HSE06, relaxed": -0.21}, "barrier_eV": {"r²SCAN": 0.92, "HSE06": 0.96, "DD-PBE0": 0.99, "HISS": 1.11, "HSE06, relaxed": 0.95}, "barrier's_range_across_methods": {"eV": 0.19, "percent_of_their_mean": 19}, "zero-point_change_eV": -0.05, "other_saddles_that_slow_it": [{"over_r²SCAN's_highest_eV": {"r²SCAN": -0.08, "HSE06": -0.07, "DD-PBE0": -0.07, "HISS": -0.05}, "imaginary_wavenumber_cm⁻¹": 74, "zero-point_change_eV": -0.06, "prefactor_THz": {"100 °C": 20.0, "250 °C": 16.0, "400 °C": 14.0}}], "rates": {"100 °C": {"prefactor_THz": 24.0, "log10_of_the_rate_per_second": {"r²SCAN": 1.0, "HSE06": 0.4, "DD-PBE0": 0.0, "HISS": -1.7, "HSE06, relaxed": 0.4}, "range_in_decades": 2.6}, "250 °C": {"prefactor_THz": 19.0, "log10_of_the_rate_per_second": {"r²SCAN": 4.4, "HSE06": 4.0, "DD-PBE0": 3.7, "HISS": 2.5, "HSE06, relaxed": 4.0}, "range_in_decades": 1.9}, "400 °C": {"prefactor_THz": 18.0, "log10_of_the_rate_per_second": {"r²SCAN": 6.3, "HSE06": 5.9, "DD-PBE0": 5.7, "HISS": 4.8, "HSE06, relaxed": 6.0}, "range_in_decades": 1.5}}, "notes": ["Its rates count the other saddle given too, while the barrier and the prefactor beside them are those of r²SCAN's highest alone. A height over it is from single points at both saddles, as the search left them, with spin tested only at a narrow gap. Relaxed HSE06 takes HSE06's."]}], "barriers_of_the_other_hops_that_were_found,_in_r²SCAN_at_the_lower_cutoff_eV": [1.07, 1.55, 1.91, 2.14], "notes": ["r²SCAN's search also met a minimum 0.16 eV under the start, with the defect 2.6 Å away and 12 of the atoms moved by over 0.5 Å."]}, {"charge": "0", "start": {"it_is": "a peroxide ion", "bonds": ["O–O at 1.471 Å"], "its_anions": [{"atom": "O", "its_metals_(and_how_many_O_each_has)": "In at 2.14 Å (5 O), In at 2.24 Å (6 O)", "Bader_charge_e": -0.71}, {"atom": "O", "its_metals_(and_how_many_O_each_has)": "Zn at 1.96 Å (5 O), In at 2.26 Å (6 O)", "Bader_charge_e": -0.7}]}, "other_charges'_lowest_forms,_with_electrons_at_the_conduction_edge": {"−1": {"away_Å": 4.3, "over_this_start,_with_that_move_but_no_barrier_eV": {"HSE06, relaxed": -0.36}}, "−2": {"away_Å": 4.3, "over_this_start,_with_that_move_but_no_barrier_eV": {"r²SCAN": -1.79, "HSE06": -2.12, "DD-PBE0": -2.98, "HISS": -2.81, "HSE06, relaxed": -2.16}}}, "search": "36 relaxations at neighbouring places, 15 NEBs and 13 saddles, some of which may be the same", "hops": [{"hop": "the O–O bond passes to another pair of O", "saddles_on_the_way": 2, "film's_change": {"furthest_move": "O by 1.97 Å", "move_over_0.5_Å": "3 O", "bonds_broken": "2 In–O and 1 Zn–O", "bonds_made": "2 In–O and 2 Zn–O"}, "saddle": {"its_unstable_mode_moves_most": "O", "bonds": ["O–O at 1.813 Å", "O–O at 2.095 Å"], "its_anions": [{"atom": "O", "its_metals_(and_how_many_O_each_has)": "Zn at 1.96 Å (4 O), Zn at 2.11 Å (5 O), In at 2.30 Å (6 O)", "Bader_charge_e": -0.73}, {"atom": "O", "its_metals_(and_how_many_O_each_has)": "Zn at 1.92 Å (4 O), In at 2.13 Å (6 O), Zn at 2.13 Å (5 O)", "Bader_charge_e": -0.91}, {"atom": "O", "its_metals_(and_how_many_O_each_has)": "In at 2.11 Å (5 O), In at 2.26 Å (6 O), In at 2.26 Å (6 O)", "Bader_charge_e": -1.12}], "moving_O's_metals": "Zn at 1.96 Å (4 O), Zn at 2.11 Å (5 O), In at 2.30 Å (6 O)", "atoms_within_3.5_Å_of_the_moving_O_xyz": "O 0.00 0.00 0.00; O -0.75 1.29 1.03; Zn -1.45 -0.96 -0.91; O 1.17 -1.27 -1.19; Zn 0.25 1.96 -0.73; In 0.13 -0.18 2.29; O 1.32 1.30 -2.27; Zn -2.63 0.92 1.16; In 1.93 -2.30 0.49; O -1.60 -1.56 2.22; O 2.04 0.95 2.22; O -3.14 -0.36 -0.20; O -1.43 -0.47 -2.99; O 1.58 -1.68 2.48; In 3.01 -0.04 -1.63; In 0.67 -0.68 -3.31", "imaginary_wavenumber_cm⁻¹": 217}, "end": {"it_is": "a peroxide ion", "bonds": ["O–O at 1.545 Å"], "its_anions": [{"atom": "O", "its_metals_(and_how_many_O_each_has)": "Zn at 1.98 Å (4 O), Zn at 2.06 Å (5 O), In at 2.31 Å (6 O)", "Bader_charge_e": -0.73}, {"atom": "O", "its_metals_(and_how_many_O_each_has)": "Zn at 1.93 Å (4 O), In at 2.15 Å (6 O)", "Bader_charge_e": -0.72}]}, "end_over_the_start_eV": {"r²SCAN": 0.79, "HSE06": 0.91, "DD-PBE0": 0.94, "HISS": 1.08, "HSE06, relaxed": 0.89}, "barrier_eV": {"r²SCAN": 0.95, "HSE06": 1.36, "DD-PBE0": 1.45, "HISS": 1.73, "HSE06, relaxed": 1.38}, "barrier's_range_across_methods": {"eV": 0.78, "percent_of_their_mean": 57}, "zero-point_change_eV": -0.06, "rates": {"100 °C": {"prefactor_THz": 28.0, "log10_of_the_rate_per_second": {"r²SCAN": 0.6, "HSE06": -4.9, "DD-PBE0": -6.2, "HISS": -10.0, "HSE06, relaxed": -5.2}, "range_in_decades": 10.6}, "250 °C": {"prefactor_THz": 21.0, "log10_of_the_rate_per_second": {"r²SCAN": 4.2, "HSE06": 0.2, "DD-PBE0": -0.7, "HISS": -3.4, "HSE06, relaxed": 0.1}, "range_in_decades": 7.5}, "400 °C": {"prefactor_THz": 19.0, "log10_of_the_rate_per_second": {"r²SCAN": 6.2, "HSE06": 3.1, "DD-PBE0": 2.4, "HISS": 0.3, "HSE06, relaxed": 3.0}, "range_in_decades": 5.9}}}], "barriers_of_the_other_hops_that_were_found,_in_r²SCAN_at_the_lower_cutoff_eV": [1.06, 1.43, 1.5, 1.5, 1.59, 2.16], "notes": ["In r²SCAN, HSE06, DD-PBE0, HISS and relaxed HSE06, another charge's lowest form lies under the top of every hop that was found, so it may sooner change its charge in a film that has free electrons. Doing so in place may take more."]}], "note_on_the_runs": "A run of rough relaxations has up to four, with the time of all and the steps of the longest.", "run_times": ["rough r²SCAN relaxations of a search, in our DFT code, 15 runs (155 atoms): 279 to 1,311 s each on 4 vCPUs (AMD EPYC, Intel Xeon).", "rough r²SCAN bands, with their saddles and descents, in our DFT code, 39 runs (155 atoms): 203 to 3,487 s each on 4 vCPUs (AMD EPYC, AMD EPYC 9755, Intel Xeon).", "r²SCAN saddle search and single point, in our DFT code, 3 runs (155 atoms): 182 to 373 s each on 8 vCPUs (AMD EPYC, AMD EPYC 9755).", "single points in HSE06, DD-PBE0, HISS, with the search for lower states, in our DFT code, 6 runs (155 atoms): 35 to 50 s each on one H100.", "HSE06 saddle search and single point, in our DFT code, 3 runs (155 atoms): 23 to 28 s each on one H100.", "r²SCAN relaxation and single point, in our DFT code, 3 runs (155 atoms): 127 to 236 s each on 8 vCPUs (AMD EPYC, AMD EPYC 9755).", "HSE06 relaxation and single point, in our DFT code, 3 runs (155 atoms): 20 to 21 s each on one H100.", "the whole cell's rough r²SCAN force constants, by finite differences, in our DFT code, 7 runs (155 atoms): 142 to 182 s each on one H100.", "single points in r²SCAN, HSE06, DD-PBE0, HISS, with the search for lower states, in our DFT code, 4 runs (155 atoms): 41 to 58 s each on one H100."]}